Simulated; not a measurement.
{"property": "how strain changes a point defect's energies", "host": "wurtzite ZnO", "formula": "ZnO", "defect": "Ga on a site of Zn paired with Li on a site of Zn", "symbol": "Ga_Zn–Li_Zn", "method": "Plane-wave PAW DFT, in a supercell of 140 sites with one k-point away from Γ, Gaussian smearing of 0.01 eV and no symmetry, at 0 K and without vibrations, dispersion or spin–orbit coupling. Each charge starts from its own lowest site, structure and spin, which a search of many sites, rebonded shapes and random moves had found in r²SCAN and HSE06, without strain and with an older build. HSE06 relaxed the atoms to 0.005 eV/Å without strain, and to 0.01 at each strain of the series. DD-r²SCAN and r²SCAN each moved the atoms again, without strain. Each method has its own lattice and elastic constants, and its cutoff's middle is 510 eV in HSE06, 570 eV in DD-r²SCAN and 570 eV in r²SCAN. DD-r²SCAN is a dielectric-dependent global hybrid on r²SCAN, whose 23.1% of exact exchange is the inverse of r²SCAN's optical permittivity. Each relaxed cell was searched for lower electronic states. A strained one starts from the unstrained structure and magnetic order, so another form may come lower under strain. Dipoles come from the stress less the perfect supercell's, averaged over the defect's own symmetry.", "known_error": "Against measurements, and as a share of their mean size, HSE06 missed the volumes of 12 dopants in Si, Ge, GaAs and diamond by 20% on average, the pressure shifts of 16 levels in Si, Ge, GaAs and InP by 19%, and the traceless dipoles of 6 defects in Si and diamond by 26%, with every clear sign right. Most of those levels' shifts are largely the band's own. No other host was checked, and so no oxide or nitride.", "definitions": "Strain and stress are positive in tension. The conventional cell's a lies along x and its b in the plane of x and y, and tensors are listed as xx, yy, zz, yz, xz and xy. The elastic dipole is minus the formation energy's slope in the strain, with the atoms' chemical potentials fixed. The relaxation volume is that energy's slope in the pressure, where 1 Å³ is 6.24 meV/GPa. It's the crystal's change of volume at a fixed number of sites. An atom's listed neighbours are only its nearest, and may leave out bonds that are over about a tenth longer. Under biaxial strain the crystal is a film on the named plane with a free face, and under uniaxial stress a bar along the named direction with free sides, both by linear elasticity. Slopes are for the printed orientation under each equivalent plane or direction. The series takes at each sign the one that lowers the energy most, as if the defect could turn. The values hold only for the printed form and its copies under the host's symmetry. Any form on an unlike site or along an unlike bond (basal instead of along c, or the reverse) wasn't strained, though it can lie close in energy and have slopes of the other sign.", "notes": [], "host_crystal": {"space_group": "P6_3mc", "a_b_c_Å": {"HSE06": [3.249, 3.249, 5.221], "DD-r²SCAN": [3.226, 3.226, 5.176], "r²SCAN": [3.236, 3.236, 5.211]}, "volume_per_atom_Å3": {"HSE06": 11.94, "DD-r²SCAN": 11.66, "r²SCAN": 11.81}, "bulk_modulus_GPa": {"HSE06": 145, "DD-r²SCAN": 158, "r²SCAN": 150}, "elastic_constants_in_HSE06_GPa": {"C11": 213, "C12": 121, "C13": 105, "C33": 219, "C44": 43, "C66": 46}, "band_gap_eV": {"HSE06": 2.52, "DD-r²SCAN": 3.41, "r²SCAN": 1.26}, "gap_under_pressure_meV_per_GPa": {"HSE06": 16.1, "DD-r²SCAN": 15.4, "r²SCAN": 10.3}}, "states": [{"charge": 0, "net_spin_μB": 0, "structure_in_HSE06": {"point_group_within_0.1_Å": "m", "in_words": "One Ga has 4 O at 1.83 to 1.89 Å, and lies on a site of Zn, which in the perfect crystal has 4 neighbours at a mean 1.98 Å. One Li has 4 O at 1.96 to 2.10 Å, and lies on a site of Zn, which in the perfect crystal has 4 neighbours at a mean 1.98 Å.", "nearest_atoms_Å": ["Ga -0.81 0.46 1.31", "Li 0.81 -0.46 -1.31", "O 0.72 -0.41 0.79", "O -0.83 2.25 0.75", "O -2.36 -0.41 0.75", "O -0.83 0.48 3.21", "O 0.81 -2.34 -1.89", "O 2.43 0.47 -1.89", "O -0.82 0.47 -1.89"]}, "Bader_charges_and_volumes_in_HSE06": "Ga +1.93 e and 8.6 Å³; Li +0.89 e and 3.1 Å³; the perfect host's O -1.31 e and 13.4 Å³; the perfect host's Zn +1.31 e and 10.4 Å³", "elastic_dipole_eV": {"HSE06": [-3.5, -3.4, -3.3, 0.0, -0.1, 0.1], "DD-r²SCAN": [-3.8, -3.7, -3.7, 0.0, 0.0, 0.1], "r²SCAN": [-3.5, -3.4, -3.5, 0.0, 0.0, 0.1]}, "relaxation_volume_Å3": {"HSE06": -3.8, "DD-r²SCAN": -3.8, "r²SCAN": -3.7}, "slopes_of_the_formation_energy": {"meV_per_%_of_biaxial_strain": {"(0 0 1)": {"HSE06": 37, "DD-r²SCAN": 37, "r²SCAN": 34}}, "meV_per_%_of_strain_under_uniaxial_stress": {"[1 0 0], [0 1 0]": {"HSE06": 11, "DD-r²SCAN": 11, "r²SCAN": 9}, "[1 1 0]": {"HSE06": 9, "DD-r²SCAN": 9, "r²SCAN": 8}}}}], "agreement_of_the_methods": "Each of the defect's volumes and slopes has 3 methods. Of the 4 that aren't close to zero, they agree on every sign, and their range is a median 12% of the largest size.", "series_in_HSE06": {"hydrostatic_pressure": {"volume_change_%": [-1.5, 0.0, 1.5], "pressure_GPa": [2.25, 0.0, -2.1], "band_gap_eV": [2.559, 2.524, 2.489], "charge_0": {"change_in_formation_energy_meV": [-56, 0, 46], "mean_distance_from_Ga_to_its_4_nearest_O_Å": [1.861, 1.867, 1.873], "mean_distance_from_Li_to_its_4_nearest_O_Å": [1.975, 1.997, 2.021]}}, "biaxial_strain_on_(0 0 1)": {"strain_%": [-2.0, -1.0, 0.0, 1.0, 2.0], "stress_GPa": [-4.88, -2.39, 0.0, 2.27, 4.43], "volume_change_per_unit_strain": 1.04, "band_gap_eV": [2.508, 2.519, 2.524, 2.523, 2.516], "charge_0": {"change_in_formation_energy_meV": [-82, -39, 0, 34, 63], "mean_distance_from_Ga_to_its_4_nearest_O_Å": [1.858, 1.862, 1.867, 1.873, 1.878], "mean_distance_from_Li_to_its_4_nearest_O_Å": [1.97, 1.983, 1.997, 2.013, 2.029]}}, "uniaxial_stress_along_[1 0 0]_unless_another_is_named": {"strain_%": [-1.0, 0.0, 1.0], "stress_GPa": [-1.33, 0.0, 1.3], "volume_change_per_unit_strain": 0.29, "band_gap_eV": [2.506, 2.524, 2.507], "charge_0": {"direction": ["[1 0 0]", null, "[1 1 0]"], "change_in_formation_energy_meV": [-11, 0, 10], "mean_distance_from_Ga_to_its_4_nearest_O_Å": [1.866, 1.867, 1.869], "mean_distance_from_Li_to_its_4_nearest_O_Å": [1.994, 1.997, 2.001]}}}, "run_times": ["HSE06 relaxation and search for lower states of the perfect supercell, in the DFT code (140 atoms): 24 s on one H200.", "HSE06 relaxation and search for lower states, in the DFT code (140 atoms): 29 s on one H100.", "HSE06 relaxations and searches for lower states under strain of the perfect supercell, in the DFT code (140 atoms): 40 s on one H100.", "HSE06 relaxations and searches for lower states under strain of the perfect supercell, in the DFT code, 3 runs (140 atoms): 40 to 72 s each on one H200.", "HSE06 relaxations and searches for lower states under strain, in the DFT code (140 atoms): 167 s on one H100.", "DD-r²SCAN relaxation and search for lower states of the perfect supercell, in the DFT code (140 atoms): 31 s on one H200.", "DD-r²SCAN relaxation and search for lower states, in the DFT code (140 atoms): 44 s on one H100.", "r²SCAN relaxation and search for lower states of the perfect supercell, in the DFT code (140 atoms): 112 s on 8 vCPUs (AMD EPYC).", "r²SCAN relaxation and search for lower states, in the DFT code (140 atoms): 133 s on 8 vCPUs (AMD EPYC 9755)."]}